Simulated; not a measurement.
{"formula": "Ti5AlTe2", "space_group": "I4/mcm", "property": "magnetic ground state among collinear orders", "method": {"name": "r²SCAN", "program": "dft", "known_error": "On metals with no moment on V to Ni or in an f shell in our tests, it told rightly whether a magnet has a net moment or is an antiferromagnet in 4 of 7, gave moments to 7 of 18 that have no magnetic order, and made weak magnets' moments several times too large. Its competing phases and elements may have used any of our builds. Put on one zero, their energies agreed within 0.13 meV per atom in nine of ten, but about one magnetic run in fifty ended in another state."}, "notes": ["The moments are spins alone, and a site's is that within a sphere whose radius is about 0.4 of its atom's shortest bond.", "A label such as Ti1 counts that element's sites, in the structure's order.", "The values with spin–orbit coupling rest on a further run, with no atom moved and the spins started along c. All the others leave it out.", "The polarisation is averaged over about 0.1 eV."], "caution": "Some of these results are doubtful; see the notes after them.", "structure": {"cell": {"a": 10.401, "c": 5.234}, "sites": [["Ti", "4b", 0, 0.5, 0.25], ["Ti", "16k", 0.0743, 0.2178, 0], ["Al", "4a", 0, 0, 0.25], ["Te", "8h", 0.1638, 0.6638, 0]], "relaxed_in": "r²SCAN", "starting_structure": "a guess, made by putting other elements into another crystal's structure, and relaxing or resizing it with learned potentials"}, "values": {"magnetic_order": "ferromagnetic", "kind_of_order_is_decided_in_this_method": false, "net_moment_μB_per_formula_unit": 0.78, "magnetisation_T": 0.064, "site_moments_μB": {"Ti1": -0.04, "Ti2": 0.16}, "spin_polarisation_at_fermi_level_percent": 17, "with_spin_orbit": {"sizes_of_spin_moments_μB": {"Ti": {"from": 0.01, "to": 0.2}}, "net_spin_moment_μB_per_formula_unit": 1.04}, "without_it_on_the_same_k_points": {"sizes_of_spin_moments_μB": {"Ti": {"from": 0.01, "to": 0.2}}, "net_spin_moment_μB_per_formula_unit": 1.04}, "list_of_orders": [{"order": "parallel spins", "energy_meV_per_magnetic_atom": 0}, {"order": "no moments", "energy_meV_per_magnetic_atom": 1.7}]}, "ground_state": {"method": "r²SCAN", "program": "dft", "energy_above_hull_meV_per_atom": 30}, "notes_on_the_results": {"notes": ["By their coarse meshes of k-points, the list's energies can be several meV off.", "The magnetic order is undecided, since the lowest states are too close to rank with confidence. One of them has no moments, and the values are for another. The pairs that Te bridges at over 140° are Ti–Te–Ti at 5.24 Å (142 to 143°) and 6.06 Å (172°). DFT often gives a metal weak moments that the real one lacks, so this one's may not be real.", "This is the lowest state found from 32 collinear starts. The list's distances and energies, per magnetic atom, are from rougher runs with fewer k-points, on the structure relaxed from parallel spins. With the full k-points, and relaxed only where that promised a gain, the best other state lies 2.2 meV per magnetic atom higher. The atoms that count as magnetic here are 4/5 of the Ti.", "Its states at the Fermi level have no value with spin–orbit coupling, since the ground state and the further runs with it and without it don't all have the same net moment, which may or may not be the coupling's doing."]}}